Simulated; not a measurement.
{"formula": "MgNb3S6", "space_group": "P6_322", "property": "orbital make-up of the electronic states", "method": {"name": "r²SCAN, with Löwdin's projections of the states", "program": "our DFT code", "known_error": "In our tests on 61 crystals, our DFT code and VASP agreed within 0.05 eV on a centre and 1 point on a share nine times in ten, but another choice of orbitals often changes a share by 10 to 60% of itself, and typically moves a centre by 0.1 eV, or by 0.3 for an early metal's d and 0.7 for a metal's p."}, "notes": ["Our DFT code projects the states on free atoms' orbitals, made orthogonal by Löwdin's method, and our own script averages over energy, so counts and shares are approximate.", "A shell's centre is the mean energy of the middle 80% of its filled states, over all its element's atoms, and its marks are the means around their 10% and 90% points. Its count includes its share of the bonds, so a formally empty shell has one too.", "Energies are from the Fermi level, and states are counted down to −17 eV. A shell may have gaps between its marks, so its centre is a mean and needn't be a level. Weight in a distant band can pull a mark far out, and the centre too.", "Densities of states are of both spins, and are converged to about 5%, except beside narrow peaks and in dips. Those at the Fermi level are averaged over about 0.1 eV, so beside a steep edge they take in its tail.", "The rest of the states lies in shells that aren't named, such as most elements' outer s, or in no orbital, as between the atoms. Most metals' empty p shells aren't projected on, so their neighbours' counts and shares take in part of that weight."], "structure": {"cell": {"a": 5.822, "c": 12.894}, "sites": [["Mg", "2c", "1/3", "2/3", 0.25], ["Nb", "2a", 0, 0, 0], ["Nb", "4f", "1/3", "2/3", 0.502], ["S", "12i", -0.0001, 0.3322, 0.3793]], "relaxed_in": "r²SCAN", "starting_structure": "a guess, made by putting other elements into another crystal's structure, and relaxing or resizing it with learned potentials"}, "values": {"filled_shells": {"Nb 4d": {"electrons_per_atom": 4.1, "centre_eV": null, "lower_mark_eV": null, "upper_mark_eV": -0.3}, "S 3p": {"electrons_per_atom": 4.6, "centre_eV": -3.62, "lower_mark_eV": -5.6, "upper_mark_eV": -1.9}}, "states_at_the_fermi_level_per_eV_per_atom": 0.34, "mean_states_per_eV_per_atom_in_ranges_from_the_fermi_level": {"−1.5 to 0 eV": 0.35, "−0.3 to 0 eV": 0.46, "0 to 0.3 eV": 0.24, "0 to 1.5 eV": 0.067}, "shares_at_the_fermi_level_percent": {"Nb 4d": 78, "S 3p": 17, "the rest": 5}, "states_at_the_fermi_level_per_eV_per_atom_of_its_element": {"Nb 4d": 0.89, "S 3p": 0.099}}, "ground_state": {"method": "r²SCAN", "program": "our DFT code", "energy_above_hull_meV_per_atom": 0, "magnetic_order": "none"}, "notes_on_the_results": {"notes": ["Part of Nb 4d lies far down, among the s bands, which pull its lower mark down to −9.0 eV, and can pull its centre too, which comes out at −2.98 eV, so neither is given as a value.", "Within 1.5 eV of the Fermi level the density of states, per eV and atom and averaged over about 0.1 eV, is highest (1.06) at −0.50 eV. It stays above half of that from −0.68 to −0.23 eV. Unaveraged, it is under 0.002, as in a gap or a very light band, from about +0.93 to +1.58 eV."]}, "run_times": {"this_property": ["Our DFT code, r²SCAN single point with density of states (20 atoms, 147 k-points, 845-point k-mesh for the density of states): 37 s on 16 vCPUs (AMD EPYC)."]}}